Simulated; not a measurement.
{"formula": "RaPdTeO6", "space_group": "P312", "property": "effective masses", "method": {"name": "r²SCAN without spin–orbit coupling or phonons, as the bare bands' conductivity masses, averaged over each edge's carriers at 300 K", "program": "The DFT code and BoltzTraP2 26.3.1"}, "notes": ["A carrier's mass is the harmonic mean over directions.", "The distance to the next band is the least at one k-point, among the states within 0.1 eV of the edge.", "Spin–orbit coupling on its heavy atoms can change the masses markedly.", "The remaining notes are on the crystal's structure and ground state.", "Nearly all the compounds of Ra from which the hull is built are copies of like elements' compounds, so a missing competing phase is likelier than usual.", "In our tests on compounds of Rh, Ir, Pd, Pt or Au with oxygen or a halogen, the gap in r²SCAN was typically 30 to 50% narrower than HSE06's, which may itself be too wide."], "caution": "Some of these results are doubtful; see the notes after them.", "structure": {"cell": {"a": 5.234, "c": 6.027}, "sites": [["Ra", "1a", 0, 0, 0], ["Pd", "1d", "1/3", "2/3", 0.5], ["Te", "1f", "2/3", "1/3", 0.5], ["O", "6l", 0.3817, 0.0096, 0.6818]], "relaxed_in": "r²SCAN", "starting_structure": "a guess, made by putting other elements into another crystal's structure, with its cell estimated from like compounds, by learned potentials and a fit to DFT's volumes"}, "values": {"electron_mass_mₑ": 2.0, "electron_masses_by_direction_mₑ": {"in the ab plane": 1.5, "along c": 6.6}, "electron_density_of_states_mass_mₑ": 3.2, "effective_density_of_conduction_states_at_300_K_per_cm3": 1.5e+20, "conduction_bottom_at": "K", "distance_to_the_next_conduction_band_eV": 0.51, "hole_mass_mₑ": 4.4, "hole_masses_by_direction_mₑ": {"in the ab plane": 3.9, "along c": 5.9}, "hole_density_of_states_mass_mₑ": 5.7, "effective_density_of_valence_states_at_300_K_per_cm3": 3.4e+20, "valence_top_at": "K", "distance_to_the_next_valence_band_eV": 0.24}, "ground_state": {"method": "r²SCAN", "program": "dft", "energy_above_hull_meV_per_atom": 0, "magnetic_order": "none"}, "notes_on_the_results": {"on_the_method": {"known_error": "We have no test on bands as narrow as its holes', whose masses depend strongly on the functional, and whose real carriers often hop as small polarons."}}, "run_times": {"this_property": ["r²SCAN single point with band energies, 4 runs (9 atoms, 81 k-points): from 13 s (bands at 18 k-points) to 43 s (bands at 166 k-points) on 4 vCPUs (Intel Xeon), summing to 98 s.", "r²SCAN single point with band energies, 2 runs (9 atoms, 81 k-points, bands at 320 k-points): 23 to 32 s each on 16 vCPUs (Intel Xeon).", "BoltzTraP2, band interpolation and Boltzmann transport (9 atoms, 4 bands, 211 irreducible k-points): 5 s on 4 vCPUs (Intel Xeon).", "Together these used 22 vCPU-minutes."]}}